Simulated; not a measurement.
{"film": "amorphous In–La oxide (In:La = 5:1)", "defect": "an oxygen vacancy", "series": "Oxygen vacancies in amorphous In–La oxide (In:La = 5:1), from site to site", "method": "Plane-wave PAW DFT in our DFT code, at the one k-point (¼, ¼, ¼) and at the film's own fixed lattice. r²SCAN found the structures, with the middle of a smooth cutoff at 330 eV in the searches and then at 540 eV. HSE06, DD-PBE0 and HISS are single points at those structures, at 510 eV. DD-PBE0 has 1/ε∞ = 0.245 of exact exchange, by the film's calculated ε∞, and HISS is a double range-separated hybrid. An even number of electrons was relaxed without spin, and then tested for a lower magnetic state in r²SCAN, but in the hybrids only at saddles with a narrow gap. \"HSE06, relaxed\" is no single point, but has each structure converged again in HSE06. At each charge DFT relaxed starting structures about the site, and for a full shell that stayed there a learned potential proposed more. The lowest form at the site was taken, which needn't be the lowest in the cell. Where hops were searched, it then settled, step by step, into any lower minimum that it reaches with its electrons kept, either over less than 0.2 eV or, if that minimum is no hop away, by a way no higher than its lowest hop. Values are for the settled form unless they say otherwise. A vacancy lies at that O site of the perfect film which is left over when all O are matched to those by the least movement, so it can move while trapped electrons stay on some of the same metals. An ionised one often settles at another site, and its main level then includes that move. Annealing, which wasn't done, would let an ionised one find lower sites and the glass close up further about it, and so raise its levels. Where no other start held two electrons, some moved metals or an O by 1 to 3 Å to make room for them, and how fast such a form arises is unknown. A hop moves an O or H by over 1.5 Å to another site, or changes what an H is bonded to. It keeps any trapped electrons at every minimum and saddle on its way, and in r²SCAN has a barrier back of at least 0.15 eV. Its barrier is r²SCAN's highest saddle over the start, with no zero-point energy or correction for images. Where it has several, those within 0.1 eV of that one were tested too, and some lower ones, as where its prefactor is large. Its rate adds the waiting time over any of them that lengthens the wait by a quarter or more in some method. An untested one may still be the slowest. A rate is along that one way, and counts no time in any minimum but the start. A hop's end may fall further. A single hop may be undone, so these aren't the activation energies of diffusion. Climbing-image nudged elastic bands (NEBs) ran towards the likeliest neighbouring minima. A saddle was sought at each hump, and any that converged was relaxed down both sides, until saddles, or NEBs with no hump, joined the two ends, or a few rounds had run. The lowest hops found are given, with each sort of end in turn. Rates are from harmonic transition-state theory with quantum modes and no thermal expansion, times Skodje and Truhlar's tunnelling factor for a parabolic barrier. A prefactor is one saddle's rate divided by exp(−barrier/kT), so it includes the zero-point energy, which the barrier leaves out. Every method's rate has r²SCAN's prefactor, in which any other mode within 15 cm⁻¹ of zero counts as 15. The modes are the whole cell's, at the lower cutoff. Structures and charges are r²SCAN's. A metal counts as bonded to O and to H within 2.65 and 2.45 Å for In and 3.2 and 2.9 Å for La. A bond to O is broken or made if it passes that by 0.15 Å on both sides. Coordinates are in Å from the O, the vacant site, the H or the middle of two H.", "film's_making": "The film is modelled by 6 cubic and periodic cells of 150 atoms, with no surface and no hydrogen of their own. They're fully oxidised (In at +3, La at +3), so no cation dopes them, and they have no carriers. A learned potential cooled each from a melt, at 30 K/ps from 1,900 to 700 K, at no pressure. Its cations began mixed at random, and cells so small can't show whether they would separate. r²SCAN relaxed the cells to zero pressure, though a cube keeps a shear stress, mostly of 1 to 2 GPa, and aged them: it put a vacancy (neutral, and +2) or a proton at each O, or a hydride beside each metal atom, relaxed, undid that and relaxed again, and kept forms that were over 0.04 eV lower with no O–O or metal–metal bond. A wider search can still find lower ones. A sputtered or ALD film isn't made so, and its structure may differ.", "known_errors": "A random sample of defects was repeated, across some tens of amorphous oxides of In or Sn with various other cations. At the same structures, 55 r²SCAN barriers differed in VASP by 0.04 eV (root mean square; 5% of their mean). Against the RPA at the same structures, 227 barriers differed by 14% of their mean in r²SCAN, 8% in HSE06, 7% in DD-PBE0 and 18% in HISS (root mean squares). On average r²SCAN's were 7% lower, and HISS's 7% higher. The following tests are of the same methods in amorphous In–Ga–Zn oxides, and not in this film. At 34 sites r²SCAN's search was repeated with twice the effort and another seed. Of their 50 lowest barriers, 37 stayed within 0.05 eV. The rest moved by a median of 24%, and three several-fold, mostly as the defect began in another form. At the full cutoff and with opposite finite differences, 12 hops' r²SCAN prefactors moved by 0.08 of a decade (root mean square; 20%), but the harmonic approximation itself wasn't tested. Converged again in cells eight times as large, in r²SCAN at the lower cutoff, 61 barriers moved by 0.10 eV (root mean square; 12% of their mean), and most where the defect rearranges the film widely. Nine more had saddles whose filled level lay over r²SCAN's conduction edge or within 0.3 eV of it, and at least four of those ionised. Even with their electrons kept at the defect, the nine fell by 25% on average (17% in HSE06 at those structures), and two by over 75%. ", "lab_check": "Nothing that this method gives for defects in this film has been checked against measurements. Against six measured amorphous oxides with Sn or Mg, HSE06's gaps were on average 31% too narrow, and HISS's and DD-PBE0's 12 and 15% off (root mean squares). What follows is of the same method in oxides of In, Ga and Zn alone. We found no measured barrier or rate that is known to be this defect's, so these values are unchecked. Models of films' anneals and transistors' drift that were built on like calculations have missed their tests against measurements.", "cell": {"atoms": "In50 La10 O90", "side_Å": 12.82, "film's_density_g/cm³": 6.82}, "site": "cell 4, site 104 (In4), an O that was chosen at random, apart from its cell's others, but its defect then led to a lower form of the cell, in which it needn't be a typical one", "charges": [{"charge": "+2", "start": {"vacant_O_site_in_the_perfect_film,_which_isn't_the_chosen_one": {"its_metals_(and_how_many_O_each_has)": "In at 2.16 Å (5 O), In at 2.20 Å (6 O), In at 2.23 Å (5 O), In at 2.29 Å (5 O)", "Bader_charge_e": -1.29, "electron's_potential_energy_over_the_mean_at_O_eV": -0.41}}, "search": "19 relaxations at neighbouring places, 49 NEBs and 58 saddles", "hops": [{"hop": "the vacancy moves", "saddles_on_the_way": 1, "film's_change": {"furthest_move": "O by 1.84 Å", "move_over_0.5_Å": "6 O and 3 In", "bonds_broken": "7 In–O", "bonds_made": "4 In–O and 2 La–O"}, "saddle": {"its_unstable_mode_moves_most": "O", "moving_O's_metals": "In at 2.03 Å (4 O), La at 2.52 Å (8 O), La at 2.76 Å (7 O)", "atoms_within_3.5_Å_of_the_moving_O_xyz": "O 0.00 0.00 0.00; In -1.86 0.60 -0.56; La 1.50 1.96 0.54; In -0.28 -1.04 2.45; O 1.01 -2.15 1.28; La -0.45 -2.67 -0.57; O -2.41 -1.34 -1.01; O 0.05 0.92 2.89; O -2.28 1.94 1.04; O 0.81 2.61 -1.67; O 2.95 0.32 1.62; La 3.12 -1.47 -0.06; O 1.76 -2.54 -1.62", "imaginary_wavenumber_cm⁻¹": 69}, "end": {"metals_about_the_emptied_site": "In4"}, "end_over_the_start_eV": {"r²SCAN": 0.33, "HSE06": 0.25, "DD-PBE0": 0.26, "HISS": 0.17, "HSE06, relaxed": 0.25}, "barrier_eV": {"r²SCAN": 0.75, "HSE06": 0.69, "DD-PBE0": 0.7, "HISS": 0.66, "HSE06, relaxed": 0.7}, "barrier's_range_across_methods": {"eV": 0.08, "percent_of_their_mean": 12}, "zero-point_change_eV": 0.01, "rates": {"100 °C": {"prefactor_THz": 8.7, "log10_of_the_rate_per_second": {"r²SCAN": 2.8, "HSE06": 3.6, "DD-PBE0": 3.5, "HISS": 4.0, "HSE06, relaxed": 3.5}, "range_in_decades": 1.1}, "250 °C": {"prefactor_THz": 9.7, "log10_of_the_rate_per_second": {"r²SCAN": 5.8, "HSE06": 6.3, "DD-PBE0": 6.3, "HISS": 6.6, "HSE06, relaxed": 6.3}, "range_in_decades": 0.8}, "400 °C": {"prefactor_THz": 10.0, "log10_of_the_rate_per_second": {"r²SCAN": 7.4, "HSE06": 7.8, "DD-PBE0": 7.8, "HISS": 8.0, "HSE06, relaxed": 7.8}, "range_in_decades": 0.6}}}, {"hop": "the vacancy moves", "saddles_on_the_way": 2, "at_the_highest": "a rearrangement on the way", "film's_change": {"furthest_move": "O by 1.52 Å", "move_over_0.5_Å": "7 O and 3 In", "bonds_broken": "6 In–O and 1 La–O", "bonds_made": "4 In–O and 2 La–O"}, "saddle": {"its_unstable_mode_moves_most": "O", "moving_O's_metals": "In at 1.99 Å (5 O), In at 2.08 Å (6 O)", "atoms_within_3.5_Å_of_the_moving_O_xyz": "O 0.00 0.00 0.00; In -0.44 -0.32 1.91; In -0.35 0.25 -2.04; In 0.06 -2.73 -0.25; O 1.21 -1.96 1.50; O -2.48 -0.07 -1.38; In -2.31 1.71 -0.19; O 1.76 0.36 -2.41; O -2.68 0.28 1.44; O -0.33 -1.89 -2.41; O -1.08 2.26 -1.87; O 2.99 0.63 0.96; In 2.67 1.59 -0.93; O -2.01 -2.77 -0.16; O 1.44 3.15 -0.13", "imaginary_wavenumber_cm⁻¹": 154}, "end": {"metals_about_the_emptied_site": "In3La"}, "end_over_the_start_eV": {"r²SCAN": 0.66, "HSE06": 0.59, "DD-PBE0": 0.59, "HISS": 0.58, "HSE06, relaxed": 0.59}, "barrier_eV": {"r²SCAN": 0.96, "HSE06": 0.9, "DD-PBE0": 0.91, "HISS": 0.92, "HSE06, relaxed": 0.9}, "barrier's_range_across_methods": {"eV": 0.06, "percent_of_their_mean": 6}, "zero-point_change_eV": 0.01, "rates": {"100 °C": {"prefactor_THz": 2.7, "log10_of_the_rate_per_second": {"r²SCAN": -0.5, "HSE06": 0.3, "DD-PBE0": 0.2, "HISS": 0.1, "HSE06, relaxed": 0.2}, "range_in_decades": 0.8}, "250 °C": {"prefactor_THz": 2.9, "log10_of_the_rate_per_second": {"r²SCAN": 3.2, "HSE06": 3.8, "DD-PBE0": 3.7, "HISS": 3.6, "HSE06, relaxed": 3.8}, "range_in_decades": 0.6}, "400 °C": {"prefactor_THz": 3.1, "log10_of_the_rate_per_second": {"r²SCAN": 5.3, "HSE06": 5.8, "DD-PBE0": 5.7, "HISS": 5.6, "HSE06, relaxed": 5.7}, "range_in_decades": 0.4}}}, {"hop": "the vacancy moves", "saddles_on_the_way": 2, "film's_change": {"furthest_move": "O by 2.79 Å", "move_over_0.5_Å": "3 O and 2 In", "bonds_broken": "5 In–O and 1 La–O", "bonds_made": "5 In–O and 1 La–O"}, "saddle": {"its_unstable_mode_moves_most": "O", "moving_O's_metals": "In at 2.11 Å (5 O), La at 2.49 Å (8 O), In at 2.52 Å (6 O), In at 2.52 Å (6 O)", "atoms_within_3.5_Å_of_the_moving_O_xyz": "O 0.00 0.00 0.00; In -0.14 1.64 -1.32; La 0.47 -0.61 2.37; In -2.44 -0.24 0.58; In 0.60 -2.44 -0.29; O -1.34 -2.09 0.70; O -2.25 1.30 -1.02; O 2.64 -0.30 1.30; In 3.04 0.22 -0.75; O 1.99 2.05 -1.32; O -1.00 1.23 2.98; O 2.71 -2.04 -0.73", "imaginary_wavenumber_cm⁻¹": 117}, "end": {"metals_about_the_emptied_site": "In3La"}, "end_over_the_start_eV": {"r²SCAN": 0.4, "HSE06": 0.38, "DD-PBE0": 0.38, "HISS": 0.4, "HSE06, relaxed": 0.37}, "barrier_eV": {"r²SCAN": 1.14, "HSE06": 1.15, "DD-PBE0": 1.16, "HISS": 1.28, "HSE06, relaxed": 1.1}, "barrier's_range_across_methods": {"eV": 0.18, "percent_of_their_mean": 16}, "zero-point_change_eV": -0.03, "rates": {"100 °C": {"prefactor_THz": 68.0, "log10_of_the_rate_per_second": {"r²SCAN": -1.6, "HSE06": -1.7, "DD-PBE0": -1.8, "HISS": -3.5, "HSE06, relaxed": -1.1}, "range_in_decades": 2.5}, "250 °C": {"prefactor_THz": 65.0, "log10_of_the_rate_per_second": {"r²SCAN": 2.8, "HSE06": 2.7, "DD-PBE0": 2.7, "HISS": 1.4, "HSE06, relaxed": 3.2}, "range_in_decades": 1.7}, "400 °C": {"prefactor_THz": 64.0, "log10_of_the_rate_per_second": {"r²SCAN": 5.3, "HSE06": 5.2, "DD-PBE0": 5.1, "HISS": 4.2, "HSE06, relaxed": 5.6}, "range_in_decades": 1.4}}}]}, {"charge": "0", "start": {"vacant_O_site_in_the_perfect_film": {"its_metals_(and_how_many_O_each_has)": "In at 2.10 Å (6 O), In at 2.22 Å (6 O), In at 2.26 Å (5 O), In at 2.31 Å (6 O)", "Bader_charge_e": -1.31, "electron's_potential_energy_over_the_mean_at_O_eV": -0.24}, "trapped_electrons": {"of_the_highest_filled_level": "In with 4 O has 26% (and gains 0.87 e), In with 5 O has 7% (and gains 0.21 e)", "closest_of_those_metals": "In–In at 3.15 Å, against 3.65 in the perfect film"}}, "search": "13 relaxations at neighbouring places, 16 NEBs and 16 saddles", "ionising": "It can give electrons to the conduction band. In r²SCAN the lowest such way found has its top 0.45 eV over the start. That is only an upper bound, and has no rate, since the band lies well over its true edge at this k-point. That way is lower than any hop that was found at this charge, so in r²SCAN it would probably ionise first.", "hops": [{"hop": "the vacancy moves", "saddles_on_the_way": 1, "film's_change": {"furthest_move": "O by 3.07 Å", "move_over_0.5_Å": "3 O and 2 In", "bonds_broken": "3 In–O and 1 La–O", "bonds_made": "5 In–O"}, "saddle": {"its_unstable_mode_moves_most": "O", "moving_O's_metals": "In at 2.07 Å (5 O), In at 2.22 Å (5 O), In at 2.24 Å (5 O)", "atoms_within_3.5_Å_of_the_moving_O_xyz": "O 0.00 0.00 0.00; In 1.15 -1.70 0.29; In 0.72 1.69 -1.24; In -1.68 -0.30 1.44; O -2.40 1.03 0.07; O -0.08 -1.73 2.10; O -0.30 0.68 -2.83; In -2.17 0.39 -1.97; O 1.48 -1.93 -1.90; In 2.81 1.03 1.40; O 3.15 -0.96 0.32; O -0.52 3.36 -0.55; O -1.24 0.96 3.12", "imaginary_wavenumber_cm⁻¹": 139}, "end": {"trapped_electrons": {"of_the_highest_filled_level": "In with 4 O has 19% (and gains 0.57 e), In with 4 O has 18% (and gains 0.54 e)", "closest_of_those_metals": "In–In at 3.18 Å, against 3.55 in the perfect film"}, "metals_about_the_emptied_site": "In3"}, "end_over_the_start_eV": {"r²SCAN": 0.49, "HSE06": 0.44, "DD-PBE0": 0.45, "HISS": 0.34, "HSE06, relaxed": 0.45}, "barrier_eV": {"r²SCAN": 2.22, "HSE06": 2.22, "DD-PBE0": 2.27, "HISS": 2.38, "HSE06, relaxed": 2.2}, "barrier's_range_across_methods": {"eV": 0.18, "percent_of_their_mean": 8}, "zero-point_change_eV": 0.03, "rates": {"100 °C": {"prefactor_THz": 5.7, "log10_of_the_rate_per_second": {"DD-PBE0": -17.9, "HISS": -19.4, "HSE06, relaxed": -17.0}, "range_in_decades": 2.4}, "250 °C": {"prefactor_THz": 6.8, "log10_of_the_rate_per_second": {"DD-PBE0": -9.0, "HISS": -10.1, "HSE06, relaxed": -8.4}, "range_in_decades": 1.7}, "400 °C": {"prefactor_THz": 7.4, "log10_of_the_rate_per_second": {"DD-PBE0": -4.1, "HISS": -5.0, "HSE06, relaxed": -3.6}, "range_in_decades": 1.3}}, "notes": ["At the saddle, in r²SCAN and HSE06, the highest filled level lies over the conduction edge or within 0.3 eV of it, so in a larger cell the band may take its electrons."]}], "notes": ["The search went on past any minimum in which its electrons stayed on the same two metals, or in the same lone pair of a Sn, Sb or Ge, and counted that as its own site."]}], "note_on_the_runs": "A run of rough relaxations has up to four, with the time of all and the steps of the longest.", "run_times": ["rough r²SCAN relaxations of a search, in our DFT code, 20 runs (149 atoms): 56 to 1,183 s each on 4 vCPUs (AMD EPYC, Intel Xeon).", "rough r²SCAN bands, with their saddles and descents, in our DFT code, 115 runs (149 atoms): 145 to 6,625 s each on 4 vCPUs (AMD EPYC, AMD EPYC 9755, Intel Xeon).", "r²SCAN saddle search and single point, in our DFT code, 7 runs (149 atoms): 191 to 847 s each on 8 vCPUs (AMD EPYC, Intel Xeon).", "single points in HSE06, DD-PBE0, HISS, with the search for lower states, in our DFT code, 8 runs (149 atoms): 36 to 191 s each on one H100.", "HSE06 saddle search and single point, in our DFT code, 4 runs (149 atoms): 31 to 44 s each on one H100.", "r²SCAN relaxation and single point, in our DFT code, 4 runs (149 atoms): 125 to 261 s each on 8 vCPUs (AMD EPYC, Intel Xeon).", "HSE06 relaxation and single point, in our DFT code, 4 runs (149 atoms): 21 to 27 s each on one H100.", "the whole cell's rough r²SCAN force constants, by finite differences, in our DFT code, 6 runs (149 atoms): 156 to 186 s each on one H100."]}